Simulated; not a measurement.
{"material": "P6₃/mmc Cd(0001) on I-42d AgAlS₂(110)", "family": "metals on semiconductors and insulators", "design": {"substrate": "AgAlS2", "film": "Cd", "fit": 1}, "method": "One abrupt interface between two stoichiometric slabs in vacuum, at 0 K, with the film strained to the substrate. Indices are on the axes of each space group's standard setting. Each crystal was relaxed beforehand in r²SCAN+rVV10 in VASP. The learned potential PET-MAD ranked its faces and endings, and with D3 chose the arrangement, and but for magnetic metals and some other magnets set the film's thinning and inner displacements and each slab's far face, which DFT holds as they are. r²SCAN+rVV10 in our DFT code (PAW, 480 eV, dipole correction) relaxed up to 6 Å on each side of the interface, and the same atoms of each slab alone, for up to three pairs of endings. The values are those of the pair with the highest work of separation less the cost of its two cuts, which is the potential's less what the bare slabs gain in DFT. Band edges are those of the unstrained bulk crystals in HSE06, plus any spin–orbit shift from r²SCAN in VASP, lined up by the atoms' potentials in each slab's middle, and followed to the interface along any field there.", "check_against_measurements": {"summary": "The barriers were compared with published measurements on 249 pairs, whatever face was measured and with a pair's two barriers related by its measured gap, and were 0.45 eV off for electrons and 0.53 for holes (root mean square), with the largest misses on wide gaps. Their differences between two substrates under one metal beat predicting none, though for electrons only narrowly without the gaps of over 5 eV, but those between two metals on one substrate didn't: they were 0.44 eV off against 0.38, though 70% of those measured at 0.2 eV or more had the right sign. The works were compared with those of 62 pairs, mostly from liquid drops on ceramics or glass and then raised by 28% (the median by which the solid metals' calculated surface energies exceed their liquids' measured surface tensions), and were 0.76 J/m² too high on average, most of all on nitrides, SiC and diamond, and their differences were worse than predicting none (1.04 against 0.54 J/m²). The dipole is unchecked. Where two metals' barriers were calculated to differ by 0.65 eV or more, the measured difference was typically a third of that, so a ranking of metals is the calculation's, and may not hold in real contacts. The 25 electron barriers that were calculated at 0.6 eV or less, with 1.5 eV or more for holes, were 0.5 eV too low on average. About a fifth of the library was added after this comparison: most of its magnets, ordered alloys and semimetals, every crystal of over 24 atoms, and those with Pr, Nd or a noble gas. Eleven electron barriers with those metals, seven of them Cr's, were then 0.77 eV off, or 0.43 without Cr on BN, which was 2.2 eV too low. Three more were stopped unfinished.", "properties": {"electron barrier": {"bar": "missed, with an error in a change of substrate of 0.63 eV, against a bar of 0.40 and 1.31 for predicting no change", "least_change_taken_as_resolved": "0.65 eV"}, "hole barrier": {"bar": "missed, with an error in a change of substrate of 0.80 eV, against a bar of 0.40 and 1.71 for predicting no change", "least_change_taken_as_resolved": "0.8 eV"}}, "failed": {"a barrier's change between two metals on one substrate": "an error of 0.44 eV, against a bar of 0.40 and 0.38 for predicting no change", "work of separation": "an error in a change of 1.04 J/m², against a bar of 0.45 and 0.54 for predicting no change"}}, "known_limit": "Against measurements of liquid metals on crystals with a gap, this method's works of separation did worse than predicting no change. They are those of ideal, clean faces, and can be many times the measured ones, above all on diamond, SiC and nitrides. Our DFT code often warns that a k-mesh, which is shifted off Γ, lacks the crystal's symmetry. For 107 bulk crystals with that warning, the HSE06 gaps were within 0.1 eV of VASP's. Its effect on the slabs is untested.", "warnings": ["Nothing tests how far the two crystals would react in time, or whether this interface could be grown. Other faces, endings or oxygen contents can give very different values."], "substrate": {"formula": "AgAlS2", "space_group": "I-42d", "lattice_lengths_A": [5.707, 5.707, 10.278], "face": "(110)", "cells_in_the_ending": 1, "outer_planes_before_relaxing": "AgAlS, S at 0.4 Å, AgAlS at 2.1 Å, S at 2.4 Å", "on_the_relaxed_bare_face": "each element's outermost atom lies at a depth of 0.0 Å for S, 1.0 Å for Ag and 1.0 Å for Al", "hse06_gap_eV": 3.19, "r2scan_rvv10_gap_without_spin_orbit_coupling_eV": 2.51, "spin_orbit_coupling_included": true, "bare_ionisation_energy_eV": 6.93, "bare_electron_affinity_eV": 3.74}, "film": {"formula": "Cd", "space_group": "P6_3/mmc", "lattice_lengths_A": [2.981, 2.981, 5.549], "face": "(0001)", "cells_in_the_ending": 1, "outer_planes_before_relaxing": "Cd, Cd at 2.8 Å", "note": "The lattice lengths are the unstrained crystal's, and the bare levels the strained film's.", "bare_work_function_eV": 3.84}, "fit": "16 cells of Cd(0001) on 3 of AgAlS₂(110), with [10-10] along [001], in 124.4 Å² and 188 atoms; the film is strained by +1.5% and −0.5% in the plane and −1.4% along its normal", "values": {"electron_barrier_eV": 1.28, "hole_barrier_eV": 1.92, "work_of_separation_J_per_m2": 0.44, "shortest_distance_across_A": 2.63, "interface_dipole_eV": -1.17}, "standard_errors": {}, "definitions": {"electron_barrier_eV": "The substrate's conduction edge less the Fermi level.", "hole_barrier_eV": "The Fermi level less the substrate's valence edge.", "work_of_separation_J_per_m2": "The energy to part the interface into two relaxed slabs, with the film still strained.", "shortest_distance_across_A": "The shortest distance between an atom of the substrate and one of the film.", "interface_dipole_eV": "How far joining raises the film's levels against the substrate's, from where a common vacuum level puts them."}, "search": ["the learned potential PET-MAD, with D3's dispersion, relaxed 32 placings, and has a work of separation of 0.52 J/m² for this one", "AgAlS₂ ends, before relaxing and in one cell of its face, in AgAlS, S at 0.4 Å, AgAlS at 2.1 Å, S at 2.4 Å", "Cd ends, before relaxing and in one cell of its face, in Cd, Cd at 2.8 Å"], "other_endings": [], "bonding": "shortest distance across 2.63 Å (Cd–S, the film's atom first); contacts within 1.17 times their covalent radii and 0.7 Å of both atoms' shortest: Cd–S 4.0 per nm² at 2.63–2.91 Å, Cd–Ag 8.0 per nm² at 2.77–3.30 Å, Cd–Al 2.4 per nm² at 2.87–3.07 Å", "structure": {"cell_A": [[-8.083, 6.348, 0.0], [-3.437, -12.696, 0.0], [0.0, 0.0, 43.2]], "symbols": "S Ag Al S S Ag Al S S Ag Al S S Ag Al S S Ag Al S S Ag Al S S Ag Al S S Ag Al S S Ag Al S S Ag Al S S Ag Al S S Ag Al S S Ag Al S S Ag Al S S Ag Al S S Ag Al S S Ag Al S S Ag Al S S Ag Al S S Ag Al S S Ag Al S S Ag Al S S Ag Al S S Ag Al S S Ag Al S S Ag Al S S Ag Al S Cd Cd Cd Cd Cd Cd Cd Cd Cd Cd Cd Cd Cd Cd Cd Cd Cd Cd Cd Cd Cd Cd Cd Cd Cd Cd Cd Cd Cd Cd Cd Cd Cd Cd Cd Cd Cd Cd Cd Cd Cd Cd Cd Cd Cd Cd Cd Cd Cd Cd Cd Cd Cd Cd Cd Cd Cd Cd Cd Cd Cd Cd Cd Cd Cd Cd Cd Cd Cd Cd Cd Cd Cd Cd Cd Cd Cd Cd Cd Cd", "substrate_atoms": 108, "positions_from_the_learned_potential_A": [[-8.43, 3.83, 6.54], [-4.73, -6.71, 7.52], [-2.02, -3.35, 7.58], [-2.53, -5.47, 7.2], [-3.46, -2.31, 8.92], [-6.01, -3.07, 8.84], [-3.26, -0.05, 9.06], [-7.68, 0.72, 9.31], [-2.83, -5.72, 10.92], [-2.48, -3.21, 11.11], [-4.98, -6.35, 11.1], [-8.19, 4.1, 11.24], [-7.43, 0.93, 12.94], [-3.27, -0.0, 13.11], [-7.31, 3.17, 13.11], [-3.61, -2.52, 13.29], [-8.43, 3.83, 14.95], [-4.99, -6.35, 15.13], [-2.49, -3.17, 15.13], [-2.62, -5.41, 15.31], [-3.39, -2.24, 16.97], [-5.76, -3.17, 17.15], [-3.27, -0.0, 17.15], [-7.65, 0.65, 17.33], [-2.87, -5.65, 18.96], [-2.55, -3.13, 19.23], [-5.0, -6.37, 19.16], [-8.22, 4.07, 19.34], [-7.34, 0.88, 21.12], [-9.7, 0.01, 21.01], [-5.79, -3.18, 21.13], [-3.68, -2.46, 21.43], [-8.53, 3.75, 22.99], [-5.22, -6.16, 23.4], [-2.59, -3.31, 23.23], [-2.75, -5.55, 23.11], [-5.33, -8.87, 6.54], [-6.28, -0.36, 7.52], [-7.0, -9.7, 7.58], [-4.08, 0.88, 7.2], [-8.45, -8.65, 8.92], [-7.55, 3.28, 8.84], [-8.24, -6.4, 9.06], [-1.15, 0.72, 9.31], [-4.38, 0.62, 10.92], [-4.03, 3.14, 11.11], [-6.53, 0.0, 11.1], [-5.1, -8.6, 11.24], [-4.34, -11.76, 12.94], [-8.25, -6.35, 13.11], [-4.21, -9.52, 13.11], [-5.16, 3.83, 13.29], [-5.33, -8.87, 14.95], [-6.53, 0.0, 15.13], [-4.04, 3.17, 15.13], [-4.17, 0.93, 15.31], [-8.38, -8.59, 16.97], [-7.31, 3.17, 17.15], [-8.25, -6.35, 17.15], [-1.12, 0.65, 17.33], [-4.41, 0.7, 18.97], [-4.13, 3.23, 19.25], [-6.54, 0.0, 19.18], [-5.15, -8.62, 19.31], [-4.3, -11.8, 21.09], [-3.25, 0.03, 21.1], [-7.33, 3.14, 21.19], [-5.22, 3.89, 21.47], [-5.36, -8.77, 22.93], [-6.64, 0.14, 23.62], [-4.06, 3.16, 23.28], [-4.09, 0.92, 23.3], [-6.88, -2.52, 6.54], [-7.83, 5.99, 7.52], [-8.55, -3.35, 7.58], [-9.06, -5.47, 7.2], [-10.0, -2.31, 8.92], [-4.46, -9.42, 8.84], [-9.79, -0.05, 9.06], [-6.13, -5.62, 9.31], [-9.36, -5.72, 10.92], [-9.01, -3.21, 11.11], [-11.51, -6.35, 11.1], [-6.65, -2.25, 11.24], [-5.89, -5.41, 12.94], [-9.8, -0.0, 13.11], [-5.76, -3.17, 13.11], [-10.15, -2.52, 13.29], [-6.88, -2.52, 14.95], [0.0, 0.0, 15.13], [-9.03, -3.17, 15.13], [-9.15, -5.41, 15.31], [-9.93, -2.24, 16.97], [-4.21, -9.52, 17.15], [-1.72, -6.35, 17.15], [-6.11, -5.69, 17.33], [-9.42, -5.67, 18.95], [-9.07, -3.15, 19.2], [-0.03, -0.02, 19.18], [-6.69, -2.24, 19.3], [-5.91, -5.42, 21.01], [-8.28, -6.32, 21.08], [-4.23, -9.54, 21.15], [-10.19, -2.48, 21.39], [-6.93, -2.51, 22.95], [-0.11, -0.06, 23.48], [-9.09, -3.25, 23.2], [-9.22, -5.49, 23.24], [-0.79, -1.89, 36.66], [-7.55, 3.42, 33.88], [-0.8, -1.88, 31.19], [-7.54, 3.46, 28.42], [-0.9, -1.66, 25.93], [-5.91, 4.06, 36.66], [-4.6, 3.02, 33.88], [-5.93, 4.07, 31.19], [-4.62, 3.01, 28.63], [-6.01, 4.16, 25.57], [-4.83, 1.28, 36.66], [-3.51, 0.24, 33.88], [-4.85, 1.29, 31.19], [-3.43, 0.2, 28.06], [-5.08, 1.31, 25.9], [-1.87, 0.88, 36.66], [-0.55, -0.15, 33.88], [-1.89, 0.9, 31.19], [-0.56, -0.12, 28.65], [-2.12, 0.96, 25.26], [-10.44, -5.86, 36.66], [-9.12, -6.9, 33.88], [-10.45, -5.85, 31.19], [-9.08, -6.88, 28.19], [-10.71, -5.54, 26.0], [-7.48, -6.26, 36.66], [-6.16, -7.3, 33.88], [-7.5, -6.24, 31.19], [-6.21, -7.26, 28.65], [-7.56, -6.32, 25.08], [-4.53, -6.65, 36.66], [-3.21, -7.69, 33.88], [-4.54, -6.64, 31.19], [-3.16, -7.71, 28.31], [-4.72, -6.51, 26.09], [-6.4, -9.04, 36.66], [-5.08, -10.07, 33.88], [-6.41, -9.02, 31.19], [-5.06, -10.09, 28.48], [-6.6, -8.98, 26.12], [-3.44, -9.43, 36.66], [-10.2, -4.12, 33.88], [-3.46, -9.42, 31.19], [-10.17, -4.12, 28.6], [-3.77, -9.19, 25.25], [-8.57, -3.48, 36.66], [-7.25, -4.52, 33.88], [-8.58, -3.47, 31.19], [-7.19, -4.55, 27.86], [-9.07, -3.06, 26.02], [-5.61, -3.88, 36.66], [-4.29, -4.91, 33.88], [-5.63, -3.86, 31.19], [-4.31, -4.9, 28.55], [-5.84, -3.87, 25.13], [-2.66, -4.27, 36.66], [-9.42, 1.04, 33.88], [-2.67, -4.26, 31.19], [-9.37, 1.02, 28.45], [-2.7, -4.29, 26.05], [-9.65, -0.7, 36.66], [-8.33, -1.74, 33.88], [-9.67, -0.69, 31.19], [-8.34, -1.75, 28.62], [-9.35, -0.46, 24.82], [-6.7, -1.1, 36.66], [-5.38, -2.14, 33.88], [-6.72, -1.09, 31.19], [-5.35, -2.17, 28.57], [-6.74, -1.17, 26.14], [-3.74, -1.5, 36.66], [-2.42, -2.53, 33.88], [-3.76, -1.48, 31.19], [-2.43, -2.51, 28.59], [-3.87, -1.7, 25.5], [-7.78, 1.68, 36.66], [-6.47, 0.64, 33.88], [-7.8, 1.69, 31.19], [-6.44, 0.66, 28.59], [-7.88, 1.9, 25.67]], "relaxed_positions_A": [[-8.43, 3.83, 6.54], [-4.73, -6.71, 7.52], [-2.02, -3.35, 7.58], [-2.53, -5.47, 7.2], [-3.46, -2.31, 8.92], [-6.01, -3.07, 8.84], [-3.26, -0.05, 9.06], [-7.68, 0.72, 9.31], [-2.83, -5.72, 10.92], [-2.48, -3.21, 11.11], [-4.98, -6.35, 11.1], [-8.19, 4.1, 11.24], [-7.43, 0.93, 12.94], [-3.27, 0.0, 13.11], [-7.31, 3.17, 13.11], [-3.61, -2.52, 13.29], [-8.43, 3.83, 14.95], [-4.99, -6.35, 15.13], [-2.49, -3.17, 15.13], [-2.62, -5.41, 15.31], [-3.39, -2.24, 16.97], [-5.76, -3.17, 17.15], [-3.27, 0.0, 17.15], [-7.65, 0.65, 17.33], [-2.87, -5.64, 18.94], [-2.55, -3.1, 19.25], [-4.99, -6.37, 19.16], [-8.21, 4.08, 19.34], [-7.31, 0.88, 21.12], [-9.67, 0.06, 20.98], [-5.78, -3.17, 21.12], [-3.68, -2.45, 21.44], [-8.52, 3.71, 23.0], [-5.31, -6.13, 23.43], [-2.57, -3.39, 23.17], [-2.78, -5.59, 23.08], [-5.33, -8.87, 6.54], [-6.28, -0.36, 7.52], [-7.0, -9.7, 7.58], [-4.08, 0.88, 7.2], [-8.45, -8.65, 8.92], [-7.55, 3.28, 8.84], [-8.24, -6.4, 9.06], [-1.15, 0.72, 9.31], [-4.38, 0.62, 10.92], [-4.03, 3.14, 11.11], [-6.53, 0.0, 11.1], [-5.1, -8.6, 11.24], [-4.34, -11.76, 12.94], [-8.25, -6.35, 13.11], [-4.21, -9.52, 13.11], [-5.16, 3.83, 13.29], [-5.33, -8.87, 14.95], [-6.53, 0.0, 15.13], [-4.04, 3.17, 15.13], [-4.17, 0.93, 15.31], [-8.38, -8.59, 16.97], [-7.31, 3.17, 17.15], [-8.25, -6.35, 17.15], [-1.12, 0.65, 17.33], [-4.42, 0.72, 18.94], [-4.13, 3.27, 19.28], [-6.54, 0.0, 19.18], [-5.14, -8.61, 19.31], [-4.27, -11.79, 21.09], [-3.21, 0.04, 21.01], [-7.33, 3.13, 21.2], [-5.22, 3.89, 21.5], [-5.34, -8.76, 22.95], [-6.65, 0.11, 23.61], [-3.99, 3.07, 23.21], [-4.02, 0.86, 23.26], [-6.88, -2.52, 6.54], [-7.83, 5.99, 7.52], [-8.55, -3.35, 7.58], [-9.06, -5.47, 7.2], [-10.0, -2.31, 8.92], [-4.46, -9.42, 8.84], [-9.79, -0.05, 9.06], [-6.13, -5.62, 9.31], [-9.36, -5.72, 10.92], [-9.01, -3.21, 11.11], [-11.51, -6.35, 11.1], [-6.65, -2.25, 11.24], [-5.89, -5.41, 12.94], [-9.8, 0.0, 13.11], [-5.76, -3.17, 13.11], [-10.15, -2.52, 13.29], [-6.88, -2.52, 14.95], [0.0, 0.0, 15.13], [-9.03, -3.17, 15.13], [-9.15, -5.41, 15.31], [-9.93, -2.24, 16.97], [-4.21, -9.52, 17.15], [-1.72, -6.35, 17.15], [-6.11, -5.69, 17.33], [-9.42, -5.65, 18.93], [-9.08, -3.13, 19.23], [-0.02, -0.02, 19.19], [-6.68, -2.24, 19.3], [-5.89, -5.42, 21.0], [-8.24, -6.34, 21.01], [-4.22, -9.53, 21.16], [-10.19, -2.44, 21.4], [-6.91, -2.51, 22.95], [-0.15, -0.07, 23.5], [-9.04, -3.31, 23.13], [-9.21, -5.52, 23.18], [-0.84, -1.85, 36.76], [-7.61, 3.46, 33.98], [-0.86, -1.84, 31.29], [-7.59, 3.44, 28.53], [-0.87, -1.73, 25.93], [-5.97, 4.1, 36.76], [-4.65, 3.06, 33.98], [-5.99, 4.11, 31.29], [-4.66, 3.01, 28.67], [-5.98, 4.18, 25.66], [-4.88, 1.32, 36.76], [-3.56, 0.28, 33.98], [-4.9, 1.34, 31.29], [-3.51, 0.25, 28.18], [-5.03, 1.31, 25.84], [-1.93, 0.93, 36.76], [-0.61, -0.11, 33.98], [-1.94, 0.94, 31.29], [-0.6, -0.12, 28.72], [-2.07, 0.95, 25.43], [-10.49, -5.82, 36.76], [-9.17, -6.86, 33.98], [-10.51, -5.8, 31.29], [-9.11, -6.89, 28.33], [-10.58, -5.65, 25.98], [-7.54, -6.22, 36.76], [-6.22, -7.25, 33.98], [-7.55, -6.2, 31.29], [-6.21, -7.25, 28.69], [-7.6, -6.17, 25.21], [-4.58, -6.61, 36.76], [-3.26, -7.65, 33.98], [-4.6, -6.6, 31.29], [-3.21, -7.71, 28.43], [-4.63, -6.54, 26.08], [-6.45, -8.99, 36.76], [-5.13, -10.03, 33.98], [-6.47, -8.98, 31.29], [-5.1, -10.08, 28.61], [-6.56, -8.96, 26.08], [-3.49, -9.39, 36.76], [-10.26, -4.08, 33.98], [-3.51, -9.38, 31.29], [-10.23, -4.11, 28.64], [-3.74, -9.27, 25.41], [-8.62, -3.44, 36.76], [-7.3, -4.48, 33.98], [-8.64, -3.42, 31.29], [-7.25, -4.5, 28.13], [-8.94, -3.17, 25.99], [-5.67, -3.84, 36.76], [-4.35, -4.87, 33.98], [-5.68, -3.82, 31.29], [-4.35, -4.86, 28.6], [-5.8, -3.83, 25.22], [-2.71, -4.23, 36.76], [-9.47, 1.08, 33.98], [-2.73, -4.22, 31.29], [-9.43, 1.04, 28.6], [-2.7, -4.26, 26.07], [-9.71, -0.66, 36.76], [-8.39, -1.7, 33.98], [-9.72, -0.65, 31.29], [-8.39, -1.72, 28.66], [-9.58, -0.5, 24.99], [-6.75, -1.06, 36.76], [-5.43, -2.1, 33.98], [-6.77, -1.04, 31.29], [-5.39, -2.13, 28.67], [-6.77, -1.14, 26.15], [-3.8, -1.46, 36.76], [-2.48, -2.49, 33.98], [-3.81, -1.44, 31.29], [-2.47, -2.48, 28.66], [-3.86, -1.61, 25.57], [-7.84, 1.72, 36.76], [-6.52, 0.68, 33.98], [-7.86, 1.73, 31.29], [-6.49, 0.67, 28.68], [-7.87, 1.83, 25.67]], "largest_force_eV_per_A": 0.059}, "run_times": ["structure search with the learned potential PET-MAD and D3 (188 atoms): 399 s on 16 vCPUs (AMD EPYC).", "r²SCAN+rVV10 potentials and edges of a bulk crystal in our DFT code (8 atoms): 5 s on 16 vCPUs (AMD EPYC).", "HSE06 band edges of a bulk crystal in our DFT code (8 atoms): 9 s on 16 vCPUs (AMD EPYC).", "r²SCAN+rVV10 relaxation of a slab in our DFT code, 3 runs (80 to 188 atoms): 49 to 1,139 s each on 16 vCPUs (AMD EPYC, Intel Xeon).", "r²SCAN+rVV10 single point of a slab in our DFT code (188 atoms): 285 s on 60 vCPUs (AMD EPYC).", "r²SCAN+rVV10 single point of a slab in our DFT code, 2 runs (80 to 108 atoms): 221 to 467 s each on 16 vCPUs (Intel Xeon)."]}